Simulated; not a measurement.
{"film": "amorphous InGaZnO₄ of low density (5.24 g/cm³)", "defect": "an added H₂ molecule", "series": "H₂ molecules in amorphous InGaZnO₄ of low density (5.24 g/cm³), from site to site", "method": "Plane-wave PAW DFT in our DFT code, at the one k-point (¼, ¼, ¼) and at the film's own fixed lattice. r²SCAN found the structures, with the middle of a smooth cutoff at 330 eV in the searches and then at 540 eV. HSE06, DD-PBE0 and HISS are single points at those structures, at 510 eV. DD-PBE0 has 1/ε∞ = 0.307 of exact exchange, by the film's calculated ε∞, and HISS is a double range-separated hybrid. An even number of electrons was relaxed without spin, and then tested for a lower magnetic state in r²SCAN, but in the hybrids only at saddles with a narrow gap. \"HSE06, relaxed\" is no single point, but has each structure converged again in HSE06. At each charge DFT relaxed starting structures about the site, and for a full shell that stayed there a learned potential proposed more. The lowest form at the site was taken, which needn't be the lowest in the cell. Where hops were searched, it then settled, step by step, into any lower minimum that it reaches with its electrons kept, either over less than 0.2 eV or, if that minimum is no hop away, by a way no higher than its lowest hop. Values are for the settled form unless they say otherwise. Only intact H₂ was searched, and a split pair may lie lower. Its turning is treated as a harmonic vibration, which is crude in a wide void. A hop moves an O or H by over 1.5 Å to another site, or changes what an H is bonded to. It keeps any trapped electrons at every minimum and saddle on its way, and in r²SCAN has a barrier back of at least 0.15 eV. Its barrier is r²SCAN's highest saddle over the start, with no zero-point energy or correction for images. Where it has several, those within 0.1 eV of that one were tested too, and some lower ones, as where its prefactor is large. Its rate adds the waiting time over any of them that lengthens the wait by a quarter or more in some method. An untested one may still be the slowest. A rate is along that one way, and counts no time in any minimum but the start. A hop's end may fall further. A single hop may be undone, so these aren't the activation energies of diffusion. Climbing-image nudged elastic bands (NEBs) ran towards the likeliest neighbouring minima. A saddle was sought at each hump, and any that converged was relaxed down both sides, until saddles, or NEBs with no hump, joined the two ends, or a few rounds had run. The lowest hops found are given, with each sort of end in turn. Rates are from harmonic transition-state theory with quantum modes and no thermal expansion, times Skodje and Truhlar's tunnelling factor for a parabolic barrier. A prefactor is one saddle's rate divided by exp(−barrier/kT), so it includes the zero-point energy, which the barrier leaves out. Every method's rate has r²SCAN's prefactor, in which any other mode within 15 cm⁻¹ of zero counts as 15. The modes are the whole cell's, at the lower cutoff. Structures and charges are r²SCAN's. In, Ga and Zn count as bonded to O within 2.65, 2.35 and 2.5 Å, and to H within 2.45, 2.2 and 2.25. A bond to O is broken or made if it passes that by 0.15 Å on both sides. Coordinates are in Å from the O, the vacant site, the H or the middle of two H.", "film's_making": "The film is modelled by 8 cubic, periodic and stoichiometric cells of 168 atoms, with no surface and no hydrogen of their own. A learned potential cooled each from a melt, at 10 K/ps from 1,900 to 700 K, in a swollen box that it then released, which left it less dense, with wider voids. r²SCAN relaxed the cells to zero pressure, though a cube keeps a shear stress of about 1 GPa, and aged them: it put a vacancy (neutral, and +2) or a proton at each O, or a hydride beside each metal atom, relaxed, undid that and relaxed again, and kept any form that was over 0.04 eV lower with no O–O or metal–metal bond. A wider search can still find lower ones. A sputtered or ALD film isn't made so, and its structure may differ.", "known_errors": "At 34 sites r²SCAN's search was repeated with twice the effort and another seed. Of their 50 lowest barriers, 37 stayed within 0.05 eV. The rest moved by a median of 24%, and three several-fold, mostly as the defect began in another form. At the full cutoff and with opposite finite differences, 12 hops' r²SCAN prefactors moved by 0.08 of a decade (root mean square; 20%), but the harmonic approximation itself wasn't tested. Converged again in cells eight times as large, in r²SCAN at the lower cutoff, 61 barriers moved by 0.10 eV (root mean square; 12% of their mean), and most where the defect rearranges the film widely. Nine more had saddles whose filled level lay over r²SCAN's conduction edge or within 0.3 eV of it, and at least four of those ionised. Even with their electrons kept at the defect, the nine fell by 25% on average (17% in HSE06 at those structures), and two by over 75%. At the same structures, 31 r²SCAN barriers differed in VASP by 0.05 eV (root mean square; 6%). Against the RPA at the same structures, 36 barriers of defects with H were on average 12% lower in r²SCAN, and 7 to 8% in HSE06 and DD-PBE0, while HISS's scattered by 12%. For 24 of bare vacancies, the root mean square difference was 5% in HSE06 and DD-PBE0, 10% in r²SCAN and 14% in HISS.", "lab_check": "We found no measured barrier or rate that is known to be this defect's, so these values are unchecked. Models of films' anneals and transistors' drift that were built on like calculations have missed their tests against measurements.", "cell": {"atoms": "In24 Ga24 Zn24 O96", "side_Å": 13.5, "film's_density_g/cm³": 5.24}, "site": "cell 4, site 130, an O that was chosen beside its cell's widest void", "charges": [{"charge": "0", "start": {"hydrogen_is": "H₂", "hydrogen": [{"nearest_O_Å": 2.83, "other_H_Å": 0.751, "Bader_charge_e": 0.02}, {"nearest_O_Å": 3.039, "other_H_Å": 0.751, "Bader_charge_e": -0.01}]}, "search": "132 relaxations at neighbouring places, 81 NEBs and 98 saddles", "ionising": "It can give electrons to the conduction band, as it becomes two hydroxyls. In r²SCAN the lowest such way found has its top 2.43 eV over the start. That is only an upper bound, and has no rate, since the band lies well over its true edge at this k-point.", "hops": [{"hop": "from H₂ to one H on metal and a hydroxyl", "saddles_on_the_way": 2, "H_moves_Å": [7.36, 5.88], "film's_change": {"furthest_move": "In by 0.39 Å", "bonds_broken": "1 In–O", "bonds_made": "1 Zn–O"}, "saddle": {"its_unstable_mode_moves_most": "O", "hydrogen": [{"nearest_O_Å": 1.511, "other_H_Å": 0.847, "Bader_charge_e": 0.31}, {"nearest_O_Å": 2.357, "its_metals": "In at 2.08 Å (4 O)", "other_H_Å": 0.847, "Bader_charge_e": -0.32}], "moving_O's_metals": "Ga at 1.86 Å (4 O), In at 2.14 Å (6 O), In at 2.44 Å (6 O)", "atoms_within_3.5_Å_of_the_moving_O_xyz": "O 0.00 0.00 0.00; H 0.32 -1.22 0.83; Ga -1.86 0.03 0.03; In 1.23 -0.11 -1.74; H 0.45 -1.91 1.31; In 1.32 1.77 1.03; O 1.91 1.87 -1.03; O -2.33 1.76 0.32; O 1.85 0.26 2.39; O 2.77 -1.28 0.02; O -2.52 -1.20 1.30; O -2.73 -0.20 -1.59; O 1.15 -2.26 -2.00; O -0.18 1.98 2.55; O -0.11 0.36 -3.30", "imaginary_wavenumber_cm⁻¹": 188}, "end": {"hydrogen_is": "one H on metal and a hydroxyl", "hydrogen": [{"nearest_O_Å": 0.984, "next_O_Å": 2.65, "between_those_O_Å": 3.07, "nearest_O's_metals": "Ga at 1.91 Å (4 O), In at 2.21 Å (6 O)", "other_H_Å": 1.607, "Bader_charge_e": 0.59}, {"nearest_O_Å": 2.589, "its_metals": "In at 1.76 Å (4 O)", "other_H_Å": 1.607, "Bader_charge_e": -0.4}]}, "end_over_the_start_eV": {"r²SCAN": -0.32, "HSE06": -0.43, "DD-PBE0": -0.47, "HISS": -0.48, "HSE06, relaxed": -0.43}, "barrier_eV": {"r²SCAN": 0.31, "HSE06": 0.37, "DD-PBE0": 0.38, "HISS": 0.41, "HSE06, relaxed": 0.38}, "barrier's_range_across_methods": {"eV": 0.09, "percent_of_their_mean": 25}, "zero-point_change_eV": 0.05, "rates": {"100 °C": {"prefactor_THz": 0.053, "log10_of_the_rate_per_second": {"r²SCAN": 6.5, "HSE06": 5.7, "DD-PBE0": 5.6, "HISS": 5.2, "HSE06, relaxed": 5.6}, "range_in_decades": 1.3, "H's_rate_over_D's": 1.3}, "250 °C": {"prefactor_THz": 0.045, "log10_of_the_rate_per_second": {"r²SCAN": 7.6, "HSE06": 7.1, "DD-PBE0": 7.0, "HISS": 6.7, "HSE06, relaxed": 7.0}, "range_in_decades": 0.9, "H's_rate_over_D's": 1.4}, "400 °C": {"prefactor_THz": 0.038, "log10_of_the_rate_per_second": {"r²SCAN": 8.2, "HSE06": 7.8, "DD-PBE0": 7.7, "HISS": 7.5, "HSE06, relaxed": 7.8}, "range_in_decades": 0.7, "H's_rate_over_D's": 1.3}}}, {"hop": "from H₂ to one H on metal and a hydroxyl", "saddles_on_the_way": 2, "H_moves_Å": [7.03, 5.71], "film's_change": {"furthest_move": "In by 0.37 Å", "bonds_made": "1 Zn–O"}, "saddle": {"its_unstable_mode_moves_most": "H", "hydrogen": [{"nearest_O_Å": 1.441, "next_O_Å": 2.73, "between_those_O_Å": 3.04, "nearest_O's_metals": "Ga at 1.84 Å (4 O), In at 2.20 Å (5 O), In at 2.20 Å (6 O)", "other_H_Å": 0.883, "Bader_charge_e": 0.34}, {"nearest_O_Å": 2.317, "its_metals": "In at 2.02 Å (4 O)", "other_H_Å": 0.883, "Bader_charge_e": -0.32}], "atoms_within_3.5_Å_of_the_moving_H_xyz": "H 0.00 0.00 0.00; H -0.45 -0.75 -0.10; O 0.92 1.11 0.11; Ga 2.29 -0.02 -0.38; In 0.29 -2.63 -0.21; O 2.13 -1.66 0.39; O -0.81 1.24 -2.35; In 0.34 2.32 1.85; O 1.98 -0.22 -2.23; O -0.37 0.69 2.89; In 0.44 2.75 -1.28; O -0.99 2.97 0.29; O -3.30 -0.12 -0.97; O -1.84 -2.89 -0.66", "imaginary_wavenumber_cm⁻¹": 514}, "end": {"hydrogen_is": "one H on metal and a hydroxyl", "hydrogen": [{"nearest_O_Å": 0.986, "next_O_Å": 2.66, "between_those_O_Å": 3.01, "nearest_O's_metals": "Ga at 1.91 Å (4 O), In at 2.29 Å (6 O), In at 2.31 Å (5 O)", "other_H_Å": 1.58, "Bader_charge_e": 0.59}, {"nearest_O_Å": 2.463, "its_metals": "In at 1.75 Å (4 O)", "other_H_Å": 1.58, "Bader_charge_e": -0.39}]}, "end_over_the_start_eV": {"r²SCAN": -0.21, "HSE06": -0.3, "DD-PBE0": -0.34, "HISS": -0.34, "HSE06, relaxed": -0.29}, "barrier_eV": {"r²SCAN": 0.35, "HSE06": 0.4, "DD-PBE0": 0.41, "HISS": 0.46, "HSE06, relaxed": 0.41}, "barrier's_range_across_methods": {"eV": 0.11, "percent_of_their_mean": 27}, "zero-point_change_eV": 0.03, "rates": {"100 °C": {"prefactor_THz": 0.12, "log10_of_the_rate_per_second": {"r²SCAN": 6.4, "HSE06": 5.7, "DD-PBE0": 5.5, "HISS": 4.9, "HSE06, relaxed": 5.6}, "range_in_decades": 1.5, "H's_rate_over_D's": 1.7}, "250 °C": {"prefactor_THz": 0.089, "log10_of_the_rate_per_second": {"r²SCAN": 7.6, "HSE06": 7.1, "DD-PBE0": 7.0, "HISS": 6.5, "HSE06, relaxed": 7.0}, "range_in_decades": 1.1, "H's_rate_over_D's": 1.7}, "400 °C": {"prefactor_THz": 0.07, "log10_of_the_rate_per_second": {"r²SCAN": 8.2, "HSE06": 7.8, "DD-PBE0": 7.8, "HISS": 7.4, "HSE06, relaxed": 7.8}, "range_in_decades": 0.8, "H's_rate_over_D's": 1.7}}}, {"hop": "H₂ moves to another place", "saddles_on_the_way": 2, "H_moves_Å": [5.87, 6.44], "film's_change": {"furthest_move": "O by 0.28 Å"}, "saddle": {"its_unstable_mode_moves_most": "H", "hydrogen": [{"nearest_O_Å": 2.152, "its_metals": "Ga at 2.09 Å (4 O), Zn at 2.24 Å (4 O)", "other_H_Å": 0.75, "Bader_charge_e": -0.05}, {"nearest_O_Å": 1.928, "other_H_Å": 0.75, "Bader_charge_e": 0.04}], "atoms_within_3.5_Å_of_the_moving_H_xyz": "H 0.00 0.00 0.00; H -0.42 0.42 -0.45; O 1.63 0.56 0.87; Ga -0.87 -1.15 -1.75; Zn 2.08 -0.60 -0.92; O -0.87 1.97 0.98; Zn -2.15 0.39 0.97; O 0.76 -0.57 -2.29; O -2.33 -0.87 -0.52; Ga 0.97 2.24 1.15; O -0.85 -2.94 -1.24; O -1.88 -0.22 2.88", "imaginary_wavenumber_cm⁻¹": 281}, "end": {"hydrogen_is": "H₂", "hydrogen": [{"nearest_O_Å": 2.073, "other_H_Å": 0.749, "Bader_charge_e": 0.06}, {"nearest_O_Å": 2.257, "other_H_Å": 0.749, "Bader_charge_e": -0.1}]}, "end_over_the_start_eV": {"r²SCAN": 0.59, "HSE06": 0.63, "DD-PBE0": 0.61, "HISS": 0.6, "HSE06, relaxed": 0.63}, "barrier_eV": {"r²SCAN": 1.18, "HSE06": 1.21, "DD-PBE0": 1.2, "HISS": 1.22, "HSE06, relaxed": 1.21}, "barrier's_range_across_methods": {"eV": 0.03, "percent_of_their_mean": 3}, "zero-point_change_eV": 0.09, "rates": {"100 °C": {"prefactor_THz": 0.027, "log10_of_the_rate_per_second": {"r²SCAN": -5.6, "HSE06": -5.9, "DD-PBE0": -5.8, "HISS": -6.0, "HSE06, relaxed": -5.9}, "range_in_decades": 0.5, "H's_rate_over_D's": 0.9}, "250 °C": {"prefactor_THz": 0.038, "log10_of_the_rate_per_second": {"r²SCAN": -0.8, "HSE06": -1.1, "DD-PBE0": -1.0, "HISS": -1.1, "HSE06, relaxed": -1.1}, "range_in_decades": 0.3, "H's_rate_over_D's": 1.1}, "400 °C": {"prefactor_THz": 0.045, "log10_of_the_rate_per_second": {"r²SCAN": 1.8, "HSE06": 1.6, "DD-PBE0": 1.6, "HISS": 1.5, "HSE06, relaxed": 1.6}, "range_in_decades": 0.3, "H's_rate_over_D's": 1.2}}}], "notes": ["It also shifts to and from a neighbouring place, over less than 0.2 eV and with too low a barrier back to count as a hop."]}], "note_on_the_runs": "A run of rough relaxations has up to four, with the time of all and the steps of the longest.", "run_times": ["rough r²SCAN relaxations of a search, in our DFT code, 36 runs (170 atoms): 89 to 926 s each on 8 vCPUs (AMD EPYC, Intel Xeon).", "rough r²SCAN bands, with their saddles and descents, in our DFT code, 81 runs (170 atoms): 217 to 3,744 s each on 8 vCPUs (AMD EPYC, Intel Xeon).", "r²SCAN saddle search and single point, in our DFT code, 4 runs (170 atoms): 352 to 1,033 s each on 8 vCPUs (AMD EPYC).", "single points in HSE06, DD-PBE0, HISS, with the search for lower states, in our DFT code, 6 runs (170 atoms): 39 to 54 s each on one H200.", "HSE06 saddle search and single point, in our DFT code, 3 runs (170 atoms): 32 to 38 s each on one H200.", "r²SCAN relaxation and single point, in our DFT code, 3 runs (170 atoms): 272 to 317 s each on 8 vCPUs (AMD EPYC).", "HSE06 relaxation and single point, in our DFT code, 3 runs (170 atoms): 22 to 33 s each on one H200.", "the whole cell's rough r²SCAN force constants, by finite differences, in our DFT code, 4 runs (170 atoms): 175 to 207 s each on one H200."]}